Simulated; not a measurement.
{"series": "The (11-20) films of Pd2Si (Fe2P type) whose faces are the two unlike sides of one cut, with the upper ending in Pd that, as cut, lies 0.44 Å above the next layer, of Pd", "what_changes": "the thickness", "about": "These values are gathered from the members' own records, and the series may have further members that aren't given here. A pair of members is compared in the methods that have both. The methods disagree on it if two put it in opposite orders, each by more than any stated margin, and it's otherwise too close to tell if one is within that margin. Signs are counted likewise. A percentage is null where the mean size is within the margin. Agreement between methods doesn't show that they're right.", "quantities": [{"quantity": "the ballistic conductance per area along [0001], in 1/(fΩ m²)", "methods_and_checks": ["Plane-wave DFT in VASP, for perfect, free-standing cuts through the crystal, relaxed in r²SCAN in their shortest repeat, and scaled to each other method's lattice. PBEsol+SOC has spin–orbit coupling. Sizes are nominal. The ballistic conductance counts the open channels at 300 K, and isn't a resistivity. It hasn't been checked against measurements."], "members": [{"member": "0.32 nm, of Pd6Si3", "r²SCAN": 0.429, "PBEsol": 0.483, "RPBE": 0.479, "PBEsol+SOC": 0.475}, {"member": "0.65 nm, of Pd12Si6", "r²SCAN": 0.546, "PBEsol": 0.557, "RPBE": 0.55, "PBEsol+SOC": 0.556}], "agreement": {"margin": 0.01, "all methods": {"on_each_member's_sign": {"agree": 2, "disagree": 0}, "on_each_pair's_order": {"agree": 1, "disagree": 0}}, "PBEsol against r²SCAN": {"on_each_member's_sign": {"agree": 2, "disagree": 0}, "on_each_pair's_order": {"agree": 1, "disagree": 0}, "mean_difference": 0.0325, "mean_absolute_difference_as_percent_of_the_mean_size": 6.7, "mean_absolute_difference_in_changes_between_members_as_percent_of_their_mean_size": 36.8}, "RPBE against r²SCAN": {"on_each_member's_sign": {"agree": 2, "disagree": 0}, "on_each_pair's_order": {"agree": 1, "disagree": 0}, "mean_difference": 0.027, "mean_absolute_difference_as_percent_of_the_mean_size": 5.5, "mean_absolute_difference_in_changes_between_members_as_percent_of_their_mean_size": 39.3}, "PBEsol+SOC against r²SCAN": {"on_each_member's_sign": {"agree": 2, "disagree": 0}, "on_each_pair's_order": {"agree": 1, "disagree": 0}, "mean_difference": 0.028, "mean_absolute_difference_as_percent_of_the_mean_size": 5.7, "mean_absolute_difference_in_changes_between_members_as_percent_of_their_mean_size": 30.8}}}, {"quantity": "the ballistic conductance per area along [1-100], in 1/(fΩ m²)", "methods_and_checks": ["Plane-wave DFT in VASP, for perfect, free-standing cuts through the crystal, relaxed in r²SCAN in their shortest repeat, and scaled to each other method's lattice. PBEsol+SOC has spin–orbit coupling. Sizes are nominal. The ballistic conductance counts the open channels at 300 K, and isn't a resistivity. It hasn't been checked against measurements."], "members": [{"member": "0.32 nm, of Pd6Si3", "r²SCAN": 0.422, "PBEsol": 0.469, "RPBE": 0.44, "PBEsol+SOC": 0.466}, {"member": "0.65 nm, of Pd12Si6", "r²SCAN": 0.431, "PBEsol": 0.442, "RPBE": 0.421, "PBEsol+SOC": 0.432}], "agreement": {"margin": 0.01, "all methods": {"on_each_member's_sign": {"agree": 2, "disagree": 0}, "on_each_pair's_order": {"agree": 0, "disagree": 0, "too_close_to_tell": 1}}, "PBEsol against r²SCAN": {"on_each_member's_sign": {"agree": 2, "disagree": 0}, "on_each_pair's_order": {"agree": 0, "disagree": 0, "too_close_to_tell": 1}, "mean_difference": 0.029, "mean_absolute_difference_as_percent_of_the_mean_size": 6.8, "mean_absolute_difference_in_changes_between_members_as_percent_of_their_mean_size": null}, "RPBE against r²SCAN": {"on_each_member's_sign": {"agree": 2, "disagree": 0}, "on_each_pair's_order": {"agree": 0, "disagree": 0, "too_close_to_tell": 1}, "mean_difference": 0.004, "mean_absolute_difference_as_percent_of_the_mean_size": 3.3, "mean_absolute_difference_in_changes_between_members_as_percent_of_their_mean_size": null}, "PBEsol+SOC against r²SCAN": {"on_each_member's_sign": {"agree": 2, "disagree": 0}, "on_each_pair's_order": {"agree": 0, "disagree": 0, "too_close_to_tell": 1}, "mean_difference": 0.0225, "mean_absolute_difference_as_percent_of_the_mean_size": 5.3, "mean_absolute_difference_in_changes_between_members_as_percent_of_their_mean_size": null}}}, {"quantity": "the excess energy over the bulk and any surplus element, for the nominal surface, as a mean of both faces, in J/m²", "methods_and_checks": ["Plane-wave DFT in VASP, for perfect, free-standing cuts through the crystal, relaxed in r²SCAN in their shortest repeat, and scaled to each other method's lattice. PBEsol+SOC has spin–orbit coupling. Sizes are nominal. The ballistic conductance counts the open channels at 300 K, and isn't a resistivity. It hasn't been checked against measurements."], "members": [{"member": "0.32 nm, of Pd6Si3", "r²SCAN": 1.56, "PBEsol": 1.74, "RPBE": 1.19}, {"member": "0.65 nm, of Pd12Si6", "r²SCAN": 1.66, "PBEsol": 1.83, "RPBE": 1.27}], "agreement": {"margin": 0.03, "all methods": {"on_each_member's_sign": {"agree": 2, "disagree": 0}, "on_each_pair's_order": {"agree": 1, "disagree": 0}}, "PBEsol against r²SCAN": {"on_each_member's_sign": {"agree": 2, "disagree": 0}, "on_each_pair's_order": {"agree": 1, "disagree": 0}, "mean_difference": 0.175, "mean_absolute_difference_as_percent_of_the_mean_size": 10.9, "mean_absolute_difference_in_changes_between_members_as_percent_of_their_mean_size": 10.0}, "RPBE against r²SCAN": {"on_each_member's_sign": {"agree": 2, "disagree": 0}, "on_each_pair's_order": {"agree": 1, "disagree": 0}, "mean_difference": -0.38, "mean_absolute_difference_as_percent_of_the_mean_size": 23.6, "mean_absolute_difference_in_changes_between_members_as_percent_of_their_mean_size": 20.0}}}]}